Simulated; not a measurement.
{"formula": "Sc3CuSn3", "space_group": "C2/m", "property": "plasma frequency and Fermi velocity", "method": {"name": "r²SCAN", "program": "The DFT code and BoltzTraP2 26.3.1", "known_error": "In our tests on 28 metals, its plasma frequencies missed the measured ones by 13% in the median and were mostly too high, most of all in the magnets Fe and FeSn, at 1.7 and 2.6 times the measured."}, "notes": ["BoltzTraP2 interpolated the bands from 1564 irreducible k-points. The sums over the Fermi surface are at 300 K, without spin–orbit coupling. The plasma frequency is Drude's, unscreened. All electrons are taken to have one mean free path λ, which isn't calculated. Correlations that make electrons heavier are left out.", "These are the figures of the magnetic order that is given, and can change much with that order."], "caution": "The crystal's structure or ground state is in some doubt; see the notes after the results.", "structure": {"cell": {"a": 10.665, "b": 4.265, "c": 14.117, "beta": 108.45}, "sites": [["Sc", "4i", 0.0291, 0, 0.3843], ["Sc", "4i", 0.0932, 0, 0.9212], ["Sc", "4i", 0.2288, 0, 0.2301], ["Cu", "4i", 0.2744, 0, 0.6165], ["Sn", "4i", 0.3542, 0, 0.4514], ["Sn", "4i", 0.365, 0, 0.9237], ["Sn", "4i", 0.4907, 0, 0.7661]], "relaxed_in": "r²SCAN", "starting_structure": "a guess, made by putting other elements into a known structure and scaling its cell"}, "values": {"plasma_frequency_eV": 2.24, "rms_fermi_velocity_1e5_m_per_s": 2.66, "resistivity_times_mean_free_path_1e-16_ohm_m2": 28.4, "lowest_plasma_frequency_eV": 1.85, "highest_plasma_frequency_eV": 2.63, "resistivity_times_mean_free_path_along_best_axis_1e-16_ohm_m2": 19.6, "resistivity_times_mean_free_path_along_worst_axis_1e-16_ohm_m2": 43.2, "spin_polarisation_of_current_percent": 7}, "ground_state": {"method": "r²SCAN", "program": "dft", "energy_above_hull_meV_per_atom": 83, "magnetic_order": "ferromagnetic", "kind_of_order_is_decided_in_this_method": false}, "notes_on_the_results": {"notes": ["The plasma frequency is 2.63 eV at 7° from c, 2.18 at 7° from the normal to the bc plane and 1.85 along b, with a root mean square of 2.24.", "The resistivity times λ is 19.6 × 10⁻¹⁶ Ω m² at 7° from c, 31.7 at 7° from the normal to the bc plane and 43.2 along b, with a harmonic mean of 28.4.", "The mean plasma frequency is 1.64 eV for the majority spin and 1.53 eV for the minority spin, which add in squares. In these sums the two spins have 0.36 and 0.23 states per eV and atom, with root-mean-square velocities of 2.49 and 2.91 × 10⁵ m/s. With one relaxation time, the current's spin polarisation is 7%, in favour of the majority spin.", "The remaining notes are on the crystal's structure and ground state.", "The magnetic order is undecided, since the lowest states are too close to rank with confidence. DFT often gives a metal weak moments that the real one lacks, so this one's may not be real."]}, "run_times": {"this_property": ["r²SCAN single point with band energies, 9 runs (14 atoms, 288 k-points, spin-polarised): from 59 s (bands at 522 k-points) to 2.5 min (bands at 521 k-points) on 16 vCPUs, summing to 15 min.", "BoltzTraP2, band interpolation and Boltzmann transport, 4 runs (14 atoms, 16 bands): from 3 s (82 irreducible k-points) to 12 s (1,564 irreducible k-points) on 4 vCPUs (AMD EPYC), summing to 22 s.", "Together these used 4.0 vCPU-hours."]}}